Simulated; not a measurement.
{"title": "Diffusion of Ru through orthorhombic MoN, as an interstitial", "series": ["Guests in orthorhombic MoN, between the sites", "Ru in conducting nitrides, between the sites"], "method": "Plane-wave PAW DFT in our DFT code, in a neutral periodic cell of the ideal crystal, of fixed size, at 0 K, with no zero-point energy or spin–orbit coupling. The learned potential PET-OMat-S 1.0 proposed starting structures, and gives none of the values. r²SCAN relaxed them with quicker settings: a 2×2×2 k-mesh, a smearing of 0.2 eV, coarser grids, larger cores for a host's late metals, and plane waves that fade out around 390 eV. r²SCAN's energies are single points at those structures, on a 7×7×6 mesh (interpolated from a coarser one) with that cutoff at 510 eV and a search for lower electronic and magnetic states, and are extrapolated from a smearing of 0.1 eV to none. PBEsol, RPBE and optB86b-vdW gave single points on the coarse mesh, with spin only where r²SCAN has moments and with those structures stretched to each one's own lattice, and take r²SCAN's correction for the mesh. HSE06 did likewise at r²SCAN's lattice, for r²SCAN's lowest form and highest saddle alone, though a hybrid on so coarse a mesh is unreliable in a conductor.", "search": "The potential found 12 forms and tried 77 paths between them. r²SCAN then made 25 relaxations, screened the saddles that could matter by single points, and made 19 climbing-image elastic bands, from bent starts. No saddle's vibrations were calculated. The search lets the guest push out a host atom that stays near, but adds no other defect to the ideal crystal. This is diffusion through the perfect lattice, while in a real film grain boundaries are often much faster.", "definitions": "The migration barrier is the highest saddle of the lowest path found on which the guest can travel without end, over the defect's lowest form. The highest saddle over the guest's own element is the solution energy plus the barrier. The guest comes from hexagonal close-packed Ru. A relaxation volume is by how much the defect would swell the crystal at a fixed shape (which the bulk modulus also assumes), and directions are on the conventional cell's three axes.", "known_errors": "Interstitials' barriers in compounds haven't been checked against measurements. In tests, a final mesh 1.6 times as dense moved 9 barriers by 0.01 eV on average (0.4% of their size, and 0.03 eV at most), and 21 vacancies' formation energies by 0.03 eV on average (1.4% of their size, and 0.13 eV at most). Cells of twice the size moved 14 barriers by 0.09 eV on average (3.0% of their size, and 0.39 eV at most), and 12 vacancies' formation energies by 0.07 eV on average (2.3% of their size, and 0.29 eV at most). VASP in our DFT code's place moved 7 barriers by 0.01 eV on average (0.3% of their size, and 0.02 eV at most), and 4 vacancies' formation energies by 0.01 eV on average (0.3% of their size, and 0.02 eV at most). The search can miss a lower path or form. Of 53 routes that a test searched again, twice as hard and with other potentials, 4 ended with a saddle or a resting form over 0.1 eV lower, and 2 with one that much higher, by up to 23% of the barrier. ", "doubts": ["Some of these results are doubtful; see the notes after them."], "host": {"name": "orthorhombic MoN", "structure": "MnP type, a distortion of the NiAs stacking, as a model of the hexagonal δ phase, which is unstable at 0 K in r²SCAN", "space_group": "Pnma (62)", "r²SCAN lattice constants, Å": [5.619, 2.854, 5.016], "r²SCAN bulk modulus, GPa": 355, "supercell": "96 sites, at least 10.24 Å from their images", "formation energy, eV per atom": {"r²SCAN": -0.51, "PBEsol": -0.61, "RPBE": -0.22, "optB86b-vdW": -0.59}, "r²SCAN mean Bader charges, e": {"Mo": 1.48, "N": -1.48}, "r²SCAN chemical potentials, in eV from the pure elements'": {"Mo-rich": {"Mo": 0.0, "N": -1.03}, "N-rich": {"Mo": -1.03, "N": 0.0}}}, "values": {"migration barrier, eV": {"r²SCAN": 2.53, "PBEsol": 2.9, "RPBE": 2.48, "optB86b-vdW": 2.67, "HSE06": 2.87}, "solution energy, eV": {"r²SCAN": 7.36, "PBEsol": 6.92, "RPBE": 6.62, "optB86b-vdW": 6.91}, "highest saddle over the guest's own element, eV": {"r²SCAN": 9.88, "PBEsol": 9.82, "RPBE": 9.11, "optB86b-vdW": 9.58}, "directions": "That barrier is for travel along [0 1 0] or any equivalent.", "migration barrier within the (0 0 1) plane or any equivalent, eV": {"r²SCAN": 2.67, "PBEsol": 3.07, "RPBE": 2.62, "optB86b-vdW": 2.84}, "migration barrier in all three dimensions, eV": {"r²SCAN": 2.75, "PBEsol": 3.2, "RPBE": 2.72, "optB86b-vdW": 2.95}, "agreement": "r²SCAN, PBEsol, RPBE and optB86b-vdW put the migration barrier from 2.48 to 2.90 eV, a spread of 17% of r²SCAN's value."}, "rates": {"about": "Each is log₁₀ of a rate in s⁻¹, as ν exp(−E/kT) with that functional's energy. ν is 6 THz, the frequency in a sine-shaped well of the limiting hop's r²SCAN height, length and mass. That leaves out the entropy and the number of equivalent hops, which can add two or more decades, and an error of 0.1 eV is 0.75 decades at 400 °C.", "one interstitial's passages over the highest saddle": {"100 °C": {"r²SCAN": -21.3, "PBEsol": -26.4, "RPBE": -20.8, "optB86b-vdW": -23.3}, "400 °C": {"r²SCAN": -6.1, "PBEsol": -9.0, "RPBE": -5.8, "optB86b-vdW": -7.2}, "800 °C": {"r²SCAN": 0.9, "PBEsol": -0.9, "RPBE": 1.1, "optB86b-vdW": 0.2}}}, "the lowest form, in r²SCAN": {"form": "The guest lies off the sites, 1.66 Å from the nearest.", "guest's nearest atoms' distances, Å": {"N": [1.9, 1.9, 1.92], "Mo": [2.44, 2.45, 2.46, 2.46, 2.47]}, "guest's Bader charge, e": 0.33, "guest's Bader volume, Å³": 10.7, "guest's moment, μB": 0.0, "relaxation volume, Å³": 20.2, "atoms around the guest (x y z from it, Å)": "N 0.07 -1.63 -0.97; N 0.11 1.65 -0.95; N -0.17 0.02 1.91; Mo -1.54 -1.66 0.91; Mo -1.53 0.00 -1.92; Mo -1.56 1.66 0.93; Mo 1.54 1.65 0.98; Mo 1.56 -1.63 1.01; Mo 1.53 0.01 -1.97; N 2.75 0.01 -0.03; N -2.91 0.01 -0.04; N -0.07 -2.86 1.71; N -0.07 2.87 1.71; N 0.00 0.01 -3.42"}, "the highest saddle, in r²SCAN": {"on a hop in which": "the guest moves 1.72 Å and an atom of N moves 1.45 Å", "guest's nearest atoms' distances, Å": {"N": [1.83], "Mo": [2.21, 2.22]}, "guest's Bader charge, e": -0.01, "guest's Bader volume, Å³": 13.1, "guest's moment, μB": 0.0, "relaxation volume, Å³": 22.8, "atoms around the guest (x y z from it, Å)": "N -1.80 -0.30 -0.11; Mo 1.01 1.33 -1.45; Mo 0.99 -0.46 1.93; Mo 0.93 -1.84 -1.21; N 2.16 1.12 0.65; N -0.47 2.61 -0.19; Mo -2.01 1.38 -1.11; N -0.61 1.12 2.37; Mo -2.04 -0.33 1.79; N 2.25 -1.75 0.69; Mo -1.98 -1.91 -1.09; N -0.63 -1.74 2.41; N 2.36 -0.28 -1.92; N -0.60 1.18 -2.77; N -0.45 -3.11 -0.16; Mo 0.84 2.61 1.62; N -0.60 -1.73 -2.68"}, "path": {"about": "Energies here are r²SCAN's with the quicker settings, over form A, which is the lowest with the final ones. These hops can be repeated without end, and each round advances the guest by 2.85 Å along [0 1 0] on average.", "forms": {"A": {"energy, eV": 0.0, "form": "The guest lies off the sites, 1.66 Å from the nearest."}, "B": {"energy, eV": 2.24, "form": "The guest is on a site of N, 0.42 Å from its centre. An atom of N lies off the sites, 1.83 Å from the guest."}}, "hops": [{"from": "A", "to": "B", "in which": "the guest moves 1.72 Å and an atom of N moves 1.45 Å", "top, eV": 2.49}, {"from": "B", "to": "A", "in which": "the guest moves 1.72 Å and an atom of N moves 1.45 Å", "top, eV": 2.49}]}, "notes_on_the_results": {"doubts": ["With the quicker settings the perfect supercell distorts by itself, and gains 0.07 eV. Its defects may distort it differently, so their energies are uncertain by about that much."]}, "run_times": ["r²SCAN relaxation of the perfect supercell, in our DFT code (96 atoms): 48 s on 16 vCPUs (AMD EPYC).", "r²SCAN single points at the full cutoff, on the fine mesh with a search for lower electronic states, and on the coarse mesh, in our DFT code, 5 runs (96 to 97 atoms): 603 to 907 s each on 16 vCPUs (AMD EPYC, Intel Xeon).", "single points in PBEsol, RPBE, optB86b-vdW, in our DFT code, 2 runs (96 to 97 atoms): 63 to 813 s each on 8 vCPUs (AMD EPYC, Intel Xeon).", "relaxations of a reference crystal or molecule in each functional, in our DFT code, 8 runs (1 to 8 atoms): 6 to 66 s each on 8 vCPUs (AMD EPYC).", "a search for forms and paths with the learned potential PET-OMat-S 1.0, which only proposes structures (97 atoms): 1,001 s on 8 vCPUs (AMD EPYC).", "a stretch of the search for the lowest path, which is many r²SCAN relaxations and elastic bands, in our DFT code, 4 runs (97 atoms): 1,210 to 3,220 s each on 16 vCPUs (AMD EPYC, Intel Xeon).", "single points in HSE06, in our DFT code (97 atoms): 44 s on one H200."]}